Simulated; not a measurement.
{"material": "Ia-3 Lu₂O₃(100) on I-4 ZnGa₂S₄(100)", "family": "junctions of semiconductors and insulators", "design": {"substrate": "ZnGa2S4", "film": "Lu2O3", "fit": 1}, "method": "One abrupt interface between two stoichiometric slabs in vacuum, at 0 K, with the film strained to the substrate. Indices are on the axes of each space group's standard setting. Each crystal was relaxed beforehand in r²SCAN+rVV10 in VASP. The learned potential PET-MAD ranked its faces and endings, and with D3 chose the arrangement, and but for magnetic metals and some other magnets set the film's thinning and inner displacements and each slab's far face, which DFT holds as they are. r²SCAN+rVV10 in our DFT code (PAW, 480 eV, dipole correction) relaxed up to 6 Å on each side of the interface, and the same atoms of each slab alone, for up to three pairs of endings. The values are those of the pair with the highest work of separation less the cost of its two cuts, which is the potential's less what the bare slabs gain in DFT. Band edges are those of the unstrained bulk crystals in HSE06, plus any spin–orbit shift from r²SCAN in VASP, lined up by the atoms' potentials in each slab's middle, and followed to the interface along any field there.", "check_against_measurements": {"summary": "The valence offsets were compared with published measurements on 103 pairs, whatever face was measured, and the conduction offsets on 40, many of them derived from measured gaps. They were 0.91 and 0.93 eV off (root mean square). Half of the valence offsets were within 0.38 eV, but 19 missed by over 1 eV, and the worst by 3.9 eV. Sorted afterwards, those with a face that is said to be made neutral by a partly filled plane, or with a warning of a field, did no better than predicting no change, and those with a gap of over 6 eV were about 1.2 eV off. The work and the dipole are unchecked. About a fifth of the library was added after this comparison: most of its magnets, ordered alloys and semimetals, every crystal of over 24 atoms, and those with Pr, Nd or a noble gas.", "properties": {"valence offset": {"bar": "missed, with a mean error in a change of 0.92 eV, against a bar of 0.35 and 1.76 for predicting no change", "least_change_taken_as_resolved": "0.95 eV"}, "conduction offset": {"bar": "missed, with a mean error in a change of 0.70 eV, against a bar of 0.35 and 1.42 for predicting no change", "least_change_taken_as_resolved": "0.95 eV"}}}, "warnings": ["The 4f electrons of Lu are held in the core, as for a trivalent atom, by pslibrary's PAW files with an added f projector that was set by agreement with VASP.", "Only those faces of Lu₂O₃ that have small cells were tried, so it may have one of lower energy.", "Nothing tests how far the two crystals would react in time, or whether this interface could be grown. Other faces, endings or oxygen contents can give very different values."], "caution": "Some of these results are doubtful; see the notes after them.", "substrate": {"formula": "ZnGa2S4", "space_group": "I-4", "face": "(100)", "cells_in_the_ending": 1, "outer_planes_before_relaxing": "S₂, ZnGa₂ at 1.4 Å, S₄ at 2.7 Å (the cut goes through a plane of S₄, and leaves it partly filled, with S₂)", "on_the_relaxed_bare_face": "each element's outermost atom lies at a depth of 0.0 Å for S, 1.2 Å for Ga and 1.7 Å for Zn", "hse06_gap_eV": 3.57, "r2scan_rvv10_gap_without_spin_orbit_coupling_eV": 2.95, "spin_orbit_coupling_included": true, "bare_ionisation_energy_eV": 7.73, "bare_electron_affinity_eV": 4.15}, "film": {"formula": "Lu2O3", "space_group": "Ia-3", "face": "(100)", "cells_in_the_ending": 1, "outer_planes_before_relaxing": "O₂, Lu₂ at 1.2 Å, Lu₂ at 1.6 Å, O₆ at 2.4 Å (the cut goes through a plane of O₈, and leaves it partly filled, with O₂)", "on_the_relaxed_bare_face": "each element's outermost atom lies at a depth of 0.0 Å for O and 1.1 Å for Lu", "note": "The lattice lengths are the unstrained crystal's, and the bare levels the strained film's.", "hse06_gap_eV": 5.72, "r2scan_rvv10_gap_without_spin_orbit_coupling_eV": 4.64, "spin_orbit_coupling_included": true, "bare_ionisation_energy_eV": 7.81, "bare_electron_affinity_eV": 2.09}, "fit": "1 cell of Lu₂O₃(100) on 2 of ZnGa₂S₄(100), with [010] along [001], in 109.1 Å² and 258 atoms; the film is strained by +3.1% and +0.9% in the plane and −2.2% along its normal", "values": {"valence_offset_eV": -1.08, "conduction_offset_eV": 1.06, "work_of_separation_J_per_m2": 1.19, "shortest_distance_across_A": 1.82, "interface_dipole_eV": -1.0, "alignment": "straddling (type I), with the lower conduction edge in ZnGa₂S₄ and the higher valence edge in ZnGa₂S₄"}, "standard_errors": {}, "definitions": {"valence_offset_eV": "The film's valence edge less the substrate's.", "conduction_offset_eV": "The film's conduction edge less the substrate's.", "work_of_separation_J_per_m2": "The energy to part the interface into two relaxed slabs, with the film still strained.", "shortest_distance_across_A": "The shortest distance between an atom of the substrate and one of the film.", "interface_dipole_eV": "How far joining raises the film's levels against the substrate's, from where a common vacuum level puts them."}, "search": ["the learned potential PET-MAD, with D3's dispersion, relaxed 48 placings of 2 pairs of endings, and has a work of separation of 1.24 J/m² for this one", "ZnGa₂S₄ ends, before relaxing and in one cell of its face, in S₂, ZnGa₂ at 1.4 Å, S₄ at 2.7 Å (the cut goes through a plane of S₄, and leaves it partly filled, with S₂)", "Lu₂O₃ ends, before relaxing and in one cell of its face, in O₂, Lu₂ at 1.2 Å, Lu₂ at 1.6 Å, O₆ at 2.4 Å (the cut goes through a plane of O₈, and leaves it partly filled, with O₂)"], "other_endings": ["in the same DFT with Lu₂O₃ ending in O, Lu₂ at 1.2 Å, Lu₂ at 1.6 Å, O₇ at 2.4 Å (the cut goes through a plane of O₈, and leaves it partly filled, with O), which ranks 0.31 J/m² behind: valence offset +1.20 eV, conduction offset +3.34 eV, dipole −0.54 eV and work of separation 0.97 J/m², with a bare ionisation energy of 5.99 eV for Lu₂O₃ and O–Ga nearest across (its joined cell's furthest atom, of Ga, moved 0.70 Å; less sure, for states deep in a bare slab's gap)"], "bonding": "shortest distance across 1.82 Å (O–Ga, the film's atom first); contacts within 1.17 times their covalent radii and 0.7 Å of both atoms' shortest: O–Ga 0.9 per nm² at 1.82 Å, O–Zn 0.9 per nm² at 1.89 Å, Lu–S 3.7 per nm² at 2.80–2.89 Å", "structure": {"cell_A": [[0.0, 10.337, 0.0], [-10.558, 0.0, 0.0], [0.0, 0.0, 56.0]], "symbols": "S S Zn Ga Ga S S S S Zn Ga Ga S S S S Zn Ga Ga S S S S Zn Ga Ga S S S S Zn Ga Ga S S S S Zn Ga Ga S S S S Zn Ga Ga S S S S Zn Ga Ga S S S S Zn Ga Ga S S S S Zn Ga Ga S S S S Zn Ga Ga S S S S Zn Ga Ga S S S S Zn Ga Ga S S S S Zn Ga Ga S S O O Lu Lu Lu Lu O O O O O O O O O O Lu Lu Lu Lu Lu Lu Lu Lu O O O O O O O O O O O O Lu Lu Lu Lu Lu Lu Lu Lu O O O O O O O O O O O O Lu Lu Lu Lu Lu Lu Lu Lu O O O O O O O O O O O O Lu Lu Lu Lu Lu Lu Lu Lu O O O O O O O O O O O O Lu Lu Lu Lu Lu Lu Lu Lu O O O O O O O O O O O O Lu Lu Lu Lu Lu Lu Lu Lu O O O O O O O O O O O O Lu Lu Lu Lu Lu Lu Lu Lu O O O O O O O O O O Lu Lu Lu Lu O O", "substrate_atoms": 98, "positions_from_the_learned_potential_A": [[-3.91, 1.21, 7.28], [-1.36, 3.96, 7.39], [-10.25, 0.4, 9.0], [-0.33, 4.75, 9.12], [-2.67, 2.52, 8.52], [-1.33, 6.54, 10.03], [-3.9, 8.98, 10.08], [-3.91, 3.78, 10.13], [-1.38, 1.4, 10.14], [-2.66, 5.21, 11.46], [-2.61, 10.33, 11.42], [-10.54, 7.77, 11.43], [-3.97, 1.34, 12.7], [-1.27, 3.83, 12.74], [-1.37, 8.98, 12.77], [-3.95, 6.54, 12.83], [0.0, 0.0, 14.08], [0.0, 5.17, 14.08], [-2.64, 2.58, 14.08], [-1.34, 6.52, 15.34], [-3.9, 8.98, 15.38], [-4.02, 3.81, 15.41], [-1.3, 1.36, 15.46], [-2.64, 5.17, 16.72], [-2.64, 0.0, 16.72], [0.0, 7.75, 16.72], [-3.98, 1.36, 17.98], [-1.26, 3.81, 18.02], [-1.38, 8.98, 18.05], [-3.94, 6.52, 18.1], [0.0, 0.0, 19.36], [0.0, 5.17, 19.36], [-2.64, 2.58, 19.36], [-1.35, 6.55, 20.58], [-3.95, 8.95, 20.69], [-4.04, 3.81, 20.69], [-1.37, 1.29, 20.75], [-2.78, 5.3, 21.95], [-2.77, 10.32, 22.04], [-0.0, 7.77, 21.93], [-4.08, 1.19, 23.42], [-1.45, 3.75, 23.06], [-1.36, 8.96, 23.32], [-3.93, 6.6, 23.47], [-5.41, 10.21, 25.09], [-5.15, 5.2, 24.87], [-2.77, 2.61, 24.62], [-3.72, 3.94, 26.07], [-1.28, 1.3, 25.76], [-9.18, 1.21, 7.28], [-6.63, 3.96, 7.39], [-4.97, 0.4, 9.0], [-5.61, 4.75, 9.12], [-7.95, 2.52, 8.52], [-6.61, 6.54, 10.03], [-9.17, 8.98, 10.08], [-9.19, 3.78, 10.13], [-6.66, 1.4, 10.14], [-7.94, 5.21, 11.46], [-7.89, 10.33, 11.42], [-5.26, 7.77, 11.43], [-9.25, 1.34, 12.7], [-6.55, 3.83, 12.74], [-6.65, 8.98, 12.77], [-9.23, 6.54, 12.83], [-5.28, 0.0, 14.08], [-5.28, 5.17, 14.08], [-7.92, 2.58, 14.08], [-6.62, 6.52, 15.34], [-9.18, 8.98, 15.38], [-9.3, 3.81, 15.41], [-6.58, 1.36, 15.46], [-7.92, 5.17, 16.72], [-7.92, 0.0, 16.72], [-5.28, 7.75, 16.72], [-9.26, 1.36, 17.98], [-6.54, 3.81, 18.02], [-6.66, 8.98, 18.05], [-9.22, 6.52, 18.1], [-5.28, 0.0, 19.36], [-5.28, 5.17, 19.36], [-7.92, 2.58, 19.36], [-6.59, 6.55, 20.63], [-9.15, 8.97, 20.63], [-9.26, 3.86, 20.7], [-6.54, 1.36, 20.72], [-7.8, 5.18, 22.01], [-7.81, 10.27, 21.96], [-5.3, 7.76, 22.09], [-9.08, 1.46, 23.05], [-6.44, 3.93, 23.39], [-6.7, 8.96, 23.42], [-9.24, 6.55, 23.37], [-0.17, 0.38, 24.05], [-10.36, 4.76, 24.04], [-7.7, 2.47, 24.6], [-9.28, 3.85, 25.71], [-6.89, 1.27, 26.2], [-9.17, 8.81, 48.72], [-1.07, 6.28, 48.71], [-1.97, 5.0, 47.49], [-8.26, 10.07, 47.49], [-5.12, 2.37, 47.12], [-10.4, 7.54, 47.63], [-6.37, 0.61, 46.79], [-9.04, 6.11, 46.5], [-1.19, 8.97, 46.5], [-3.86, 4.13, 46.79], [-9.3, 1.22, 46.47], [-0.93, 3.51, 46.48], [-1.35, 6.17, 45.88], [-6.41, 3.42, 45.95], [-8.89, 8.9, 45.88], [-3.82, 1.32, 45.95], [-10.49, 10.19, 45.26], [-10.29, 4.88, 45.26], [-5.06, 4.83, 45.07], [-5.17, 10.24, 45.07], [-2.36, 2.7, 45.16], [-8.0, 7.21, 45.07], [-7.86, 2.04, 45.15], [-2.23, 7.86, 45.07], [-8.88, 3.6, 44.14], [-3.68, 6.3, 44.18], [-1.35, 1.14, 44.14], [-6.55, 8.77, 44.18], [-4.04, 3.5, 43.82], [-6.19, 1.24, 43.82], [-0.84, 8.69, 43.73], [-9.39, 6.38, 43.73], [-3.72, 9.1, 43.87], [-1.19, 3.91, 43.64], [-9.03, 0.83, 43.64], [-6.51, 5.97, 43.87], [-5.11, 7.54, 43.0], [-10.39, 2.37, 42.91], [-8.1, 4.94, 42.6], [-7.44, 10.11, 42.61], [-2.13, 10.13, 42.6], [-2.79, 4.96, 42.61], [-10.39, 7.53, 42.22], [-5.11, 2.37, 42.25], [-1.21, 5.97, 41.51], [-3.73, 0.8, 41.51], [-6.49, 3.93, 41.51], [-9.01, 9.09, 41.51], [-0.88, 1.24, 41.37], [-9.35, 3.49, 41.37], [-4.07, 6.41, 41.37], [-6.16, 8.65, 41.37], [-6.58, 1.12, 41.01], [-1.31, 8.78, 41.01], [-3.64, 3.61, 41.02], [-8.92, 6.29, 41.01], [-5.11, 4.95, 40.07], [-5.11, 10.12, 40.07], [-10.39, 10.12, 40.07], [-10.39, 4.95, 40.07], [-7.75, 7.87, 40.07], [-2.47, 2.03, 40.07], [-2.47, 7.2, 40.07], [-7.75, 2.7, 40.07], [-3.64, 8.78, 39.13], [-8.92, 1.12, 39.13], [-6.58, 6.29, 39.13], [-1.31, 3.61, 39.13], [-9.35, 8.65, 38.77], [-0.88, 6.41, 38.77], [-6.16, 3.49, 38.77], [-4.07, 1.24, 38.77], [-9.01, 3.93, 38.63], [-6.49, 9.09, 38.63], [-3.73, 5.97, 38.63], [-1.21, 0.8, 38.63], [-10.39, 2.36, 37.91], [-5.11, 7.53, 37.91], [-2.82, 10.12, 37.57], [-2.13, 4.95, 37.57], [-7.4, 4.95, 37.57], [-8.1, 10.12, 37.57], [-5.11, 2.36, 37.23], [-10.39, 7.53, 37.23], [-6.49, 0.8, 36.5], [-9.01, 5.97, 36.5], [-1.21, 9.09, 36.5], [-3.73, 3.93, 36.5], [-6.16, 6.41, 36.37], [-4.07, 8.65, 36.37], [-9.35, 1.24, 36.37], [-0.88, 3.49, 36.37], [-1.3, 6.29, 36.01], [-6.58, 3.61, 36.01], [-8.92, 8.78, 36.01], [-3.64, 1.12, 36.01], [-10.39, 10.12, 35.06], [-10.39, 4.95, 35.06], [-5.11, 4.95, 35.06], [-5.11, 10.12, 35.06], [-2.47, 2.7, 35.06], [-7.75, 7.2, 35.06], [-7.75, 2.03, 35.06], [-2.47, 7.87, 35.06], [-8.92, 3.61, 34.12], [-3.64, 6.29, 34.12], [-1.3, 1.12, 34.12], [-6.58, 8.78, 34.12], [-4.07, 3.49, 33.76], [-6.16, 1.24, 33.76], [-0.88, 8.65, 33.76], [-9.35, 6.41, 33.76], [-3.74, 9.09, 33.62], [-1.21, 3.93, 33.62], [-9.01, 0.8, 33.62], [-6.49, 5.97, 33.62], [-5.11, 7.54, 32.93], [-10.39, 2.36, 32.91], [-8.07, 4.94, 32.53], [-7.4, 10.12, 32.52], [-2.17, 10.13, 32.53], [-2.83, 4.94, 32.51], [-10.4, 7.53, 32.13], [-5.11, 2.37, 32.18], [-1.24, 5.98, 31.25], [-3.76, 0.8, 31.44], [-6.47, 3.94, 31.47], [-8.99, 9.06, 31.28], [-0.92, 1.28, 31.38], [-9.31, 3.45, 31.37], [-4.12, 6.41, 31.38], [-6.1, 8.66, 31.37], [-6.61, 1.11, 30.99], [-1.32, 8.78, 30.97], [-3.61, 3.62, 30.97], [-8.92, 6.27, 30.96], [-5.03, 4.9, 29.85], [-5.2, 10.19, 29.84], [-10.46, 10.29, 30.12], [-10.33, 4.76, 30.1], [-7.52, 7.81, 30.06], [-2.53, 2.04, 29.93], [-2.73, 7.26, 30.05], [-7.69, 2.68, 29.95], [-3.64, 8.85, 28.99], [-9.11, 1.27, 29.16], [-6.62, 6.21, 28.96], [-1.11, 3.45, 29.1], [-6.17, 3.5, 28.7], [-4.03, 1.24, 28.64], [-8.97, 4.04, 28.6], [-6.49, 8.95, 28.63], [-3.79, 6.15, 28.61], [-1.23, 0.64, 28.61], [-10.38, 2.34, 27.89], [-5.14, 7.59, 27.6], [-3.0, 10.25, 27.49], [-7.23, 4.78, 27.52], [-6.06, 6.08, 26.19], [-4.38, 9.15, 26.28]], "relaxed_positions_A": [[-3.91, 1.21, 7.28], [-1.36, 3.96, 7.39], [-10.25, 0.4, 9.0], [-0.33, 4.75, 9.12], [-2.67, 2.52, 8.52], [-1.33, 6.54, 10.03], [-3.9, 8.98, 10.08], [-3.91, 3.78, 10.13], [-1.38, 1.4, 10.14], [-2.66, 5.21, 11.46], [-2.61, 10.33, 11.42], [-10.54, 7.77, 11.43], [-3.97, 1.34, 12.7], [-1.27, 3.83, 12.74], [-1.37, 8.98, 12.77], [-3.95, 6.54, 12.83], [0.0, 0.0, 14.08], [0.0, 5.17, 14.08], [-2.64, 2.58, 14.08], [-1.34, 6.52, 15.34], [-3.9, 8.98, 15.38], [-4.02, 3.81, 15.41], [-1.3, 1.36, 15.46], [-2.64, 5.17, 16.72], [-2.64, 0.0, 16.72], [0.0, 7.75, 16.72], [-3.98, 1.36, 17.98], [-1.26, 3.81, 18.02], [-1.38, 8.98, 18.05], [-3.94, 6.52, 18.1], [0.0, 0.0, 19.36], [0.0, 5.17, 19.36], [-2.64, 2.58, 19.36], [-1.35, 6.54, 20.58], [-3.94, 8.95, 20.68], [-4.04, 3.81, 20.69], [-1.37, 1.29, 20.75], [-2.77, 5.29, 21.96], [-2.77, 10.32, 22.04], [0.01, 7.76, 21.92], [-4.09, 1.18, 23.42], [-1.44, 3.73, 23.05], [-1.35, 8.96, 23.31], [-3.93, 6.6, 23.47], [-5.39, 10.17, 25.11], [-5.14, 5.22, 24.91], [-2.77, 2.6, 24.62], [-3.69, 3.96, 26.07], [-1.29, 1.29, 25.77], [-9.18, 1.21, 7.28], [-6.63, 3.96, 7.39], [-4.97, 0.4, 9.0], [-5.61, 4.75, 9.12], [-7.95, 2.52, 8.52], [-6.61, 6.54, 10.03], [-9.17, 8.98, 10.08], [-9.19, 3.78, 10.13], [-6.66, 1.4, 10.14], [-7.94, 5.21, 11.46], [-7.89, 10.33, 11.42], [-5.26, 7.77, 11.43], [-9.25, 1.34, 12.7], [-6.55, 3.83, 12.74], [-6.65, 8.98, 12.77], [-9.23, 6.54, 12.83], [-5.28, 0.0, 14.08], [-5.28, 5.17, 14.08], [-7.92, 2.58, 14.08], [-6.62, 6.52, 15.34], [-9.18, 8.98, 15.38], [-9.3, 3.81, 15.41], [-6.58, 1.36, 15.46], [-7.92, 5.17, 16.72], [-7.92, 0.0, 16.72], [-5.28, 7.75, 16.72], [-9.26, 1.36, 17.98], [-6.54, 3.81, 18.02], [-6.66, 8.98, 18.05], [-9.22, 6.52, 18.1], [-5.28, 0.0, 19.36], [-5.28, 5.17, 19.36], [-7.92, 2.58, 19.36], [-6.59, 6.55, 20.63], [-9.15, 8.97, 20.62], [-9.26, 3.86, 20.7], [-6.54, 1.36, 20.72], [-7.78, 5.17, 22.02], [-7.82, 10.27, 21.96], [-5.3, 7.76, 22.09], [-9.08, 1.46, 23.06], [-6.43, 3.94, 23.42], [-6.69, 8.95, 23.41], [-9.25, 6.54, 23.37], [-0.17, 0.39, 24.07], [-10.35, 4.74, 24.05], [-7.68, 2.46, 24.62], [-9.28, 3.85, 25.73], [-6.89, 1.21, 26.19], [-9.18, 8.82, 48.66], [-1.08, 6.29, 48.65], [-1.98, 5.01, 47.43], [-8.26, 10.09, 47.43], [-5.12, 2.38, 47.06], [-10.4, 7.55, 47.57], [-6.38, 0.63, 46.72], [-9.05, 6.12, 46.44], [-1.2, 8.98, 46.44], [-3.87, 4.14, 46.73], [-9.31, 1.24, 46.41], [-0.94, 3.52, 46.41], [-1.35, 6.18, 45.81], [-6.42, 3.43, 45.88], [-8.9, 8.91, 45.82], [-3.83, 1.33, 45.89], [-10.5, 10.2, 45.2], [-10.3, 4.9, 45.2], [-5.07, 4.84, 45.01], [-5.18, 10.26, 45.01], [-2.37, 2.71, 45.09], [-8.01, 7.22, 45.0], [-7.87, 2.05, 45.09], [-2.24, 7.87, 45.0], [-8.89, 3.61, 44.07], [-3.68, 6.32, 44.12], [-1.36, 1.15, 44.07], [-6.56, 8.78, 44.12], [-4.05, 3.51, 43.75], [-6.2, 1.25, 43.75], [-0.85, 8.7, 43.67], [-9.4, 6.39, 43.67], [-3.73, 9.12, 43.81], [-1.2, 3.92, 43.58], [-9.04, 0.84, 43.58], [-6.52, 5.98, 43.8], [-5.12, 7.55, 42.94], [-10.4, 2.38, 42.85], [-8.11, 4.95, 42.54], [-7.45, 10.12, 42.55], [-2.13, 10.14, 42.54], [-2.8, 4.97, 42.55], [-10.4, 7.55, 42.15], [-5.12, 2.38, 42.19], [-1.22, 5.98, 41.45], [-3.74, 0.82, 41.45], [-6.5, 3.94, 41.45], [-9.02, 9.11, 41.45], [-0.89, 1.26, 41.31], [-9.35, 3.5, 41.31], [-4.08, 6.42, 41.31], [-6.17, 8.67, 41.31], [-6.59, 1.13, 40.95], [-1.31, 8.79, 40.95], [-3.65, 3.62, 40.95], [-8.93, 6.3, 40.95], [-5.12, 4.96, 40.01], [-5.12, 10.13, 40.01], [-10.4, 10.13, 40.01], [-10.4, 4.96, 40.01], [-7.76, 7.88, 40.01], [-2.48, 2.04, 40.01], [-2.48, 7.21, 40.01], [-7.76, 2.71, 40.01], [-3.65, 8.79, 39.06], [-8.93, 1.13, 39.06], [-6.59, 6.3, 39.06], [-1.31, 3.62, 39.06], [-9.35, 8.67, 38.7], [-0.89, 6.42, 38.7], [-6.17, 3.5, 38.7], [-4.08, 1.26, 38.7], [-9.02, 3.94, 38.57], [-6.5, 9.11, 38.57], [-3.74, 5.98, 38.57], [-1.22, 0.82, 38.57], [-10.4, 2.38, 37.84], [-5.12, 7.55, 37.84], [-2.83, 10.13, 37.5], [-2.13, 4.96, 37.5], [-7.41, 4.96, 37.5], [-8.11, 10.13, 37.5], [-5.12, 2.38, 37.16], [-10.4, 7.55, 37.16], [-6.5, 0.82, 36.44], [-9.02, 5.98, 36.44], [-1.22, 9.11, 36.44], [-3.74, 3.94, 36.44], [-6.17, 6.42, 36.3], [-4.08, 8.67, 36.3], [-9.35, 1.26, 36.3], [-0.89, 3.5, 36.3], [-1.31, 6.3, 35.94], [-6.59, 3.62, 35.94], [-8.93, 8.79, 35.94], [-3.65, 1.13, 35.94], [-10.4, 10.13, 35.0], [-10.4, 4.96, 35.0], [-5.12, 4.96, 35.0], [-5.12, 10.13, 35.0], [-2.48, 2.71, 35.0], [-7.76, 7.21, 35.0], [-7.76, 2.04, 35.0], [-2.48, 7.88, 35.0], [-8.93, 3.62, 34.05], [-3.65, 6.3, 34.06], [-1.31, 1.13, 34.05], [-6.59, 8.79, 34.05], [-4.08, 3.5, 33.7], [-6.17, 1.26, 33.7], [-0.89, 8.67, 33.7], [-9.35, 6.42, 33.7], [-3.74, 9.11, 33.56], [-1.22, 3.94, 33.56], [-9.02, 0.82, 33.56], [-6.5, 5.98, 33.56], [-5.12, 7.55, 32.89], [-10.4, 2.38, 32.88], [-8.08, 4.96, 32.5], [-7.4, 10.15, 32.48], [-2.17, 10.13, 32.5], [-2.85, 4.94, 32.48], [-10.41, 7.54, 32.08], [-5.12, 2.38, 32.14], [-1.26, 6.0, 31.22], [-3.76, 0.82, 31.42], [-6.49, 3.94, 31.43], [-8.99, 9.07, 31.24], [-0.93, 1.28, 31.35], [-9.32, 3.48, 31.35], [-4.13, 6.41, 31.35], [-6.11, 8.68, 31.35], [-6.6, 1.13, 30.95], [-1.32, 8.79, 30.93], [-3.64, 3.63, 30.94], [-8.94, 6.29, 30.92], [-5.06, 4.92, 29.86], [-5.19, 10.2, 29.86], [-10.47, 10.31, 30.11], [-10.34, 4.77, 30.1], [-7.52, 7.85, 30.06], [-2.54, 2.04, 29.95], [-2.74, 7.25, 30.04], [-7.71, 2.7, 29.95], [-3.66, 8.84, 28.99], [-9.15, 1.31, 29.18], [-6.61, 6.26, 28.97], [-1.1, 3.43, 29.14], [-6.23, 3.57, 28.69], [-4.02, 1.21, 28.66], [-8.99, 4.06, 28.6], [-6.48, 8.97, 28.65], [-3.81, 6.16, 28.63], [-1.24, 0.65, 28.62], [-10.41, 2.36, 27.92], [-5.14, 7.6, 27.65], [-3.0, 10.24, 27.53], [-7.27, 4.86, 27.56], [-6.05, 6.1, 26.22], [-4.35, 9.13, 26.3]], "largest_force_eV_per_A": 0.077}, "notes_on_the_results": {"known_limit": "Where our DFT code holds a lanthanide's 4f shell in the core, it uses pslibrary's PAW files with an added f projector. That projector was set by agreement with VASP, so a repeat in VASP isn't wholly independent. Our DFT code often warns that a k-mesh, which is shifted off Γ, lacks the crystal's symmetry. For 107 bulk crystals with that warning, the HSE06 gaps were within 0.1 eV of VASP's. Its effect on the slabs is untested. ", "warnings": ["ZnGa₂S₄'s bare levels, and so the dipole, are those of its partly filled plane, and may be far from a real surface's. So may the line-up, where the crystals hardly bond.", "Alone, the slab of Lu₂O₃ has states deep in its gap, as a face that isn't fully reconstructed does. Its bare levels, the dipole and the work may therefore be far from a real surface's, and so may the line-up where the crystals hardly bond."]}, "run_times": ["structure search with the learned potential PET-MAD and D3 (258 atoms): 791 s on 16 vCPUs (AMD EPYC).", "r²SCAN+rVV10 potentials and edges of a bulk crystal in our DFT code (7 atoms): 5 s on 16 vCPUs (AMD EPYC).", "HSE06 band edges of a bulk crystal in our DFT code (7 atoms): 12 s on 16 vCPUs (AMD EPYC).", "r²SCAN+rVV10 potentials and edges of a bulk crystal in our DFT code (40 atoms): 13 s on 16 vCPUs (AMD EPYC).", "HSE06 band edges of a bulk crystal in our DFT code (40 atoms): 102 s on 60 vCPUs (AMD EPYC).", "r²SCAN+rVV10 relaxation of a slab in our DFT code, 7 runs (160 to 258 atoms): 1,164 to 15,967 s each on 16 vCPUs (AMD EPYC).", "r²SCAN+rVV10 single point of a slab in our DFT code, 4 runs (160 to 258 atoms): 250 to 5,097 s each on 16 vCPUs (AMD EPYC).", "r²SCAN+rVV10 relaxation of a slab in our DFT code (98 atoms): 101 s on 16 vCPUs (AMD EPYC).", "r²SCAN+rVV10 single point of a slab in our DFT code (98 atoms): 51 s on 16 vCPUs (AMD EPYC)."]}